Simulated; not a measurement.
{"formula": "Y6NiPd", "space_group": "Pmc2_1", "property": "Bader charges", "method": {"name": "r²SCAN, with Bader's analysis of the density", "program": "our DFT code", "known_error": "In our tests on over 100 crystals, our DFT code's and VASP's mean charges of an element differed by 0.01 e in the median, and by about 0.3 e at most, in perchlorates, where our DFT code's match a calculation with all the electrons."}, "notes": ["Sites are numbered by element in the order of the structure's list, and are given only where an element's atoms differ by 0.05 e or more.", "A Bader charge is not an oxidation state: in a salt it's usually smaller, and in an alloy it also counts how the atoms share the space.", "Our own script averages the atoms' charges, and gives any maximum of the density on a bond between two like atoms of a non-metal or metalloid to those atoms.", "Electrons between the atoms, as in an electride, count as an atom's unless the density has a maximum there."], "caution": "The crystal's structure or ground state is in some doubt; see the notes after the results.", "values": {"mean_charges_e": {"Y": 0.9, "Ni": -2.68, "Pd": -2.72}, "charges_of_unlike_sites_e": {"Y1": 1.01, "Y2": 1.12, "Y3": 0.84, "Y4": 0.79}, "mean_basin_volumes_Å3": {"Y": 24.6, "Ni": 34.2, "Pd": 38.1}}, "structure": {"cell": {"a": 9.878, "b": 6.385, "c": 6.971}, "sites": [["Y", "2a", 0, 0.1044, 0], ["Y", "2b", 0.5, 0.3886, 0.0671], ["Y", "4c", 0.1781, 0.4316, 0.3653], ["Y", "4c", 0.3091, 0.0735, 0.7097], ["Ni", "2a", 0, 0.3041, 0.6539], ["Pd", "2b", 0.5, 0.1865, 0.422]], "relaxed_in": "r²SCAN", "starting_structure": "a guess, made by putting other elements into another crystal's structure, and relaxing or resizing it with learned potentials"}, "ground_state": {"method": "r²SCAN", "program": "our DFT code", "energy_above_hull_meV_per_atom": 0, "magnetic_order": "ferromagnetic"}, "notes_on_the_results": {"notes": ["The remaining notes are on the crystal's structure and ground state.", "DFT often gives a metal weak moments that the real one lacks, so this one's may not be real."]}, "run_times": {"this_property": ["Our DFT code, r²SCAN single point with Bader charges (16 atoms, 192 k-points, spin-polarised): 2.8 min on 16 vCPUs (AMD EPYC)."]}}